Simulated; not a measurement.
{"material": "amorphous Si₈₃Al₁₂Ti₅ oxide", "family": "silicate, aluminate and oxynitride glasses", "design": {"Al": 12, "Mg": 0, "Sr": 0, "La": 0, "Y": 0, "Sc": 0, "Ta": 0, "Ti": 5, "nitrogen": 0}, "nominal_atomic_percent": {"Si": 28.23, "Al": 4.08, "Ti": 1.7, "O": 65.99}, "method": "One small cell of this glass, which a learned potential quenched from the melt. r²SCAN in the DFT code relaxed the atoms without spin, in a cell whose volume the potential had set, and HSE06 was run on the result. A gap lies between a cell's highest filled and lowest empty levels at Γ, so tail and defect states count. The formation energy is from the elements' crystals and O₂ and N₂ molecules, with no correction. The quench is many orders of magnitude faster than any real melt's, and the glass has no hydrogen or pores, so a deposited film may be denser or lighter. This composition may crystallise or unmix when it is really melted.", "check_against_measurements": "None of these values has been checked against measurements.", "atoms_in_the_cell": {"Al": 4, "O": 52, "Si": 22, "Ti": 1}, "shows_crystalline_order": false, "formation_energy_ev_per_atom": -2.933, "r2scan_gap_ev": 4.235, "hse06_gap_ev": 5.629, "relaxation": {"converged": true, "steps": 8, "energy_change_ev": -0.078, "largest_force_left_ev_per_angstrom": 0.054}, "structure_from_the_learned_potential": {"cubic_cell_side_angstrom": 10.599, "positions_angstrom": {"Al": [[0.955, 6.625, 8.874], [8.286, 7.451, 9.09], [6.178, 6.692, 0.076], [8.261, 1.288, 5.208]], "O": [[9.376, 0.038, 5.66], [8.552, 10.226, 1.176], [5.332, 0.406, 4.78], [1.254, 0.048, 9.999], [5.423, 6.332, 6.614], [3.808, 8.503, 3.175], [6.26, 7.843, 9.316], [0.191, 2.603, 9.762], [6.359, 8.843, 3.447], [8.909, 2.193, 1.405], [5.315, 6.337, 3.541], [0.443, 0.57, 7.61], [1.737, 2.566, 3.22], [5.59, 10.079, 7.232], [1.352, 5.047, 2.772], [0.606, 6.659, 7.19], [1.172, 0.864, 5.157], [0.998, 8.953, 5.988], [9.626, 4.502, 0.516], [3.734, 9.794, 9.18], [10.311, 0.72, 2.969], [9.238, 0.9, 9.616], [5.914, 5.048, 10.28], [2.833, 6.68, 5.924], [9.947, 6.674, 9.642], [3.912, 4.147, 2.572], [2.296, 0.081, 2.973], [7.931, 6.846, 7.53], [10.21, 6.71, 1.825], [6.571, 4.096, 3.437], [8.632, 2.855, 4.608], [2.146, 3.405, 0.79], [1.781, 8.025, 9.479], [7.951, 6.684, 0.268], [7.001, 1.504, 6.354], [8.78, 9.061, 9.326], [6.676, 10.588, 9.898], [6.87, 4.485, 7.841], [9.26, 5.079, 3.509], [4.333, 1.838, 6.857], [7.807, 3.145, 9.81], [7.592, 0.635, 3.377], [7.61, 5.251, 5.487], [5.218, 2.887, 9.043], [4.921, 0.089, 2.266], [0.52, 6.831, 4.465], [4.331, 4.55, 5.024], [5.381, 7.547, 1.29], [1.473, 5.057, 9.434], [3.692, 4.472, 7.423], [2.598, 2.658, 8.845], [2.901, 9.359, 0.905]], "Si": [[8.877, 0.801, 2.237], [5.059, 4.739, 3.591], [1.685, 3.553, 9.859], [0.205, 0.912, 9.15], [5.545, 0.85, 6.346], [5.239, 7.773, 2.857], [3.975, 2.964, 7.993], [9.171, 3.024, 0.04], [2.316, 3.812, 2.359], [0.037, 5.902, 3.212], [6.962, 5.775, 6.862], [8.025, 4.292, 4.26], [3.472, 9.843, 2.308], [4.015, 5.574, 6.255], [6.047, 10.444, 3.448], [2.372, 9.404, 9.996], [6.449, 3.913, 9.288], [9.475, 6.116, 0.513], [0.315, 10.456, 6.112], [1.212, 1.085, 3.57], [8.247, 10.295, 10.159], [1.25, 7.295, 5.879]], "Ti": [[5.512, 9.52, 8.935]]}}, "structure_relaxed_by_dft": {"cubic_cell_side_angstrom": 10.599, "positions_angstrom": {"Al": [[0.968, 6.641, 8.861], [8.293, 7.47, 9.087], [6.187, 6.704, 0.068], [8.258, 1.31, 5.233]], "O": [[9.351, 0.034, 5.664], [8.538, 10.224, 1.185], [5.339, 0.376, 4.806], [1.266, 0.055, 9.995], [5.421, 6.362, 6.623], [3.806, 8.473, 3.185], [6.29, 7.869, 9.309], [0.203, 2.604, 9.739], [6.358, 8.838, 3.449], [8.91, 2.195, 1.402], [5.324, 6.325, 3.518], [0.395, 0.541, 7.616], [1.755, 2.527, 3.199], [5.637, 10.103, 7.258], [1.337, 5.004, 2.801], [0.615, 6.667, 7.179], [1.147, 0.884, 5.176], [0.98, 8.952, 5.967], [9.623, 4.471, 0.462], [3.769, 9.831, 9.22], [10.29, 0.723, 2.984], [9.242, 0.941, 9.665], [5.907, 5.059, 10.279], [2.833, 6.671, 5.895], [9.97, 6.693, 9.642], [3.906, 4.147, 2.578], [2.26, 0.014, 3.02], [7.959, 6.827, 7.536], [10.223, 6.665, 1.801], [6.567, 4.075, 3.431], [8.653, 2.859, 4.607], [2.139, 3.422, 0.786], [1.816, 8.05, 9.436], [7.966, 6.675, 0.238], [6.985, 1.561, 6.358], [8.813, 9.085, 9.338], [6.687, 0.003, 9.907], [6.823, 4.492, 7.83], [9.242, 5.082, 3.511], [4.324, 1.843, 6.859], [7.793, 3.149, 9.793], [7.571, 0.646, 3.384], [7.582, 5.243, 5.487], [5.208, 2.886, 9.047], [4.888, 0.068, 2.297], [0.517, 6.817, 4.456], [4.365, 4.547, 5.035], [5.397, 7.586, 1.279], [1.495, 5.066, 9.415], [3.712, 4.493, 7.43], [2.601, 2.666, 8.84], [2.889, 9.334, 0.924]], "Si": [[8.86, 0.803, 2.242], [5.063, 4.731, 3.593], [1.697, 3.572, 9.847], [0.211, 0.914, 9.152], [5.551, 0.866, 6.362], [5.241, 7.769, 2.853], [3.98, 2.98, 7.986], [9.168, 2.977, 0.001], [2.316, 3.796, 2.362], [0.029, 5.884, 3.21], [6.954, 5.788, 6.868], [8.014, 4.292, 4.265], [3.45, 9.811, 2.335], [4.031, 5.588, 6.245], [6.029, 10.429, 3.457], [2.394, 9.418, 9.996], [6.434, 3.922, 9.28], [9.481, 6.089, 0.483], [0.293, 10.448, 6.103], [1.199, 1.068, 3.579], [8.253, 10.302, 10.169], [1.25, 7.289, 5.862]], "Ti": [[5.531, 9.531, 8.95]]}}, "run_times": ["a learned potential's quench at 7 K/ps in LAMMPS, 4 melts to a run, 4 runs (400 atoms): 3,993 to 4,587 s each on 4 vCPUs (AMD EPYC).", "a learned potential's quench of 6 small cells in LAMMPS (82 atoms): 355 s on 4 vCPUs (AMD EPYC).", "r²SCAN relaxation, 6 runs (79 to 82 atoms): 27 to 50 s each on 16 vCPUs (AMD EPYC, Intel Xeon).", "r²SCAN single point, 6 runs (79 to 82 atoms): 6 to 11 s each on 16 vCPUs (AMD EPYC, Intel Xeon).", "HSE06 single point, 6 runs (79 to 82 atoms): 14 to 24 s each on 16 vCPUs (AMD EPYC, Intel Xeon)."]}